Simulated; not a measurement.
{"formula": "BaZr3N4", "space_group": "P6_3/mmc", "property": "plasma frequency and Fermi velocity", "method": {"name": "r²SCAN", "program": "The DFT code and BoltzTraP2 26.3.1", "known_error": "In our tests on 28 metals, its plasma frequencies missed the measured ones by 13% in the median and were mostly too high, most of all in the magnets Fe and FeSn, at 1.7 and 2.6 times the measured."}, "notes": ["BoltzTraP2 interpolated the bands from 588 irreducible k-points. The sums over the Fermi surface are at 300 K, without spin–orbit coupling. The plasma frequency is Drude's, unscreened. All electrons are taken to have one mean free path λ, which isn't calculated. Correlations that make electrons heavier are left out."], "structure": {"cell": {"a": 3.311, "c": 23.297}, "sites": [["Ba", "2c", "1/3", "2/3", 0.25], ["Zr", "2a", 0, 0, 0], ["Zr", "4f", "1/3", "2/3", 0.6147], ["N", "4e", 0, 0, 0.1624], ["N", "4f", "1/3", "2/3", 0.0563]], "relaxed_in": "r²SCAN", "starting_structure": "a guess, made by putting other elements into a known structure and scaling its cell"}, "values": {"plasma_frequency_eV": 4.63, "rms_fermi_velocity_1e5_m_per_s": 6.91, "resistivity_times_mean_free_path_1e-16_ohm_m2": 16.8, "lowest_plasma_frequency_eV": 4.5, "highest_plasma_frequency_eV": 4.7, "resistivity_times_mean_free_path_along_best_axis_1e-16_ohm_m2": 15.3, "resistivity_times_mean_free_path_along_worst_axis_1e-16_ohm_m2": 21.0}, "ground_state": {"method": "r²SCAN", "program": "dft", "energy_above_hull_meV_per_atom": 62, "magnetic_order": "none"}, "notes_on_the_results": {"notes": ["The plasma frequency is 4.70 eV in the ab plane and 4.50 along c, with a root mean square of 4.63. On their own k-mesh, these sums have 0.24 states per eV and atom at the Fermi level.", "The resistivity times λ is 15.3 × 10⁻¹⁶ Ω m² in the ab plane and 21.0 along c, with a harmonic mean of 16.8."]}, "run_times": {"this_property": ["r²SCAN single point with band energies, 7 runs (16 atoms, 288 k-points): from 9 s (bands at 48 k-points) to 43 s (bands at 320 k-points) on 16 vCPUs (AMD EPYC), summing to 2.6 min.", "BoltzTraP2, band interpolation and Boltzmann transport, 4 runs (16 atoms, 6 bands): from 5 s (48 irreducible k-points) to 12 s (588 irreducible k-points) on 4 vCPUs (AMD EPYC), summing to 32 s.", "Together these used 44 vCPU-minutes."]}}